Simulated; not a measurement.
{"material": "Pnma Ba₅P₄(010) on F-43m ZnTe(100)", "family": "junctions of semiconductors and insulators", "design": {"substrate": "ZnTe", "film": "Ba5P4", "fit": 1}, "method": "Our DFT code. r²SCAN+rVV10 with PAW at 480 eV and a dipole correction, on two stoichiometric slabs that meet at one interface, in vacuum. A metal's slab is about 12 Å thick, and another's about 18 to 22 Å, or less in the densest crystals. The learned potential PET-MAD, with D3, thins the strained film, relaxes each slab's far face, and searches the placings of a few stored endings. It moves a magnetic metal, and some other magnets, only as a whole, and those thin as a usual metal does. For up to three pairs of endings, DFT then relaxes up to 6 Å on each side of the interface, with the rest of the film rigid, and the same atoms of each slab alone. The values are those of the pair with the highest work of separation less the cost of its two cuts, which is the potential's less what the bare slabs gain in DFT. Band edges are the unstrained bulk crystals' in HSE06, plus spin–orbit shifts from r²SCAN in VASP where an element is as heavy as Cu (in a magnet, only with Se, Br, Te or I). They are lined up by the atoms' potentials in each slab's middle, and followed to the interface along any field there. Where a metal's carriers enter r²SCAN's own bands, they are read just behind the relaxed atoms. The crystals were relaxed once beforehand in VASP's r²SCAN+rVV10, and PET-MAD ranked their faces.", "check_against_measurements": {"summary": "The valence offsets were compared with published measurements on 103 pairs, whatever face was measured, and the conduction offsets on 40, many of them derived from measured gaps. They were 0.91 and 0.93 eV off (root mean square). Half of the valence offsets were within 0.38 eV, but 19 missed by over 1 eV, and the worst by 3.9 eV. Sorted afterwards, those with a face that is said to be made neutral by a partly filled plane, or with a warning of a field, did no better than predicting no change, and those with a gap of over 6 eV were about 1.2 eV off. The work and the dipole are unchecked. About a fifth of the library was added after this comparison: most of its magnets, ordered alloys and semimetals, every crystal of over 24 atoms, and those with Pr, Nd or a noble gas.", "properties": {"valence offset": {"bar": "missed, with a mean error in a change of 0.92 eV, against a bar of 0.35 and 1.76 for predicting no change", "least_change_taken_as_resolved": "0.95 eV"}, "conduction offset": {"bar": "missed, with a mean error in a change of 0.70 eV, against a bar of 0.35 and 1.42 for predicting no change", "least_change_taken_as_resolved": "0.95 eV"}}}, "known_limit": "Our DFT code often warns that a k-mesh, which is shifted off Γ, lacks the crystal's symmetry. For 107 bulk crystals with that warning, the HSE06 gaps were within 0.1 eV of VASP's. Its effect on the slabs is untested.", "no_result": "The band edges of bulk Ba₅P₄ couldn't be calculated, so no DFT was run on the interface. The electrons did not reach self-consistency.", "run_times": ["structure search with the learned potential PET-MAD and D3 (102 atoms): 247 s on 16 vCPUs (AMD EPYC).", "r²SCAN+rVV10 potentials and edges of a bulk crystal in our DFT code, 2 runs (2 to 36 atoms): 4 to 35 s each on 16 vCPUs (AMD EPYC, Intel Xeon).", "HSE06 band edges of a bulk crystal in our DFT code (2 atoms): 26 s on 16 vCPUs (Intel Xeon).", "HSE06 band edges of a bulk crystal in our DFT code (36 atoms): 22 s on 60 vCPUs (AMD EPYC)."]}